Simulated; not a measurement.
{"material": "F-43m ScPdSb(110) on F-43m ScPtSb(110)", "family": "junctions of semiconductors and insulators", "design": {"substrate": "ScPtSb", "film": "ScPdSb", "fit": 1}, "method": "One abrupt interface between two stoichiometric slabs in vacuum, at 0 K, with the film strained to the substrate. Indices are on the axes of each space group's standard setting. Each crystal was relaxed beforehand in r²SCAN+rVV10 in VASP. The learned potential PET-MAD ranked its faces and endings, and with D3 chose the arrangement, and but for magnetic metals and some other magnets set the film's thinning and inner displacements and each slab's far face, which DFT holds as they are. r²SCAN+rVV10 in our DFT code (PAW, 480 eV, dipole correction) relaxed up to 6 Å on each side of the interface, and the same atoms of each slab alone, for up to three pairs of endings. The values are those of the pair with the highest work of separation less the cost of its two cuts, which is the potential's less what the bare slabs gain in DFT. Band edges are those of the unstrained bulk crystals in HSE06, plus any spin–orbit shift from r²SCAN in VASP, lined up by the atoms' potentials in each slab's middle, and followed to the interface along any field there.", "check_against_measurements": {"summary": "The valence offsets were compared with published measurements on 103 pairs, whatever face was measured, and the conduction offsets on 40, many of them derived from measured gaps. They were 0.91 and 0.93 eV off (root mean square). Half of the valence offsets were within 0.38 eV, but 19 missed by over 1 eV, and the worst by 3.9 eV. Sorted afterwards, those with a face that is said to be made neutral by a partly filled plane, or with a warning of a field, did no better than predicting no change, and those with a gap of over 6 eV were about 1.2 eV off. The work and the dipole are unchecked. About a fifth of the library was added after this comparison: most of its magnets, ordered alloys and semimetals, every crystal of over 24 atoms, and those with Pr, Nd or a noble gas.", "properties": {"valence offset": {"bar": "missed, with a mean error in a change of 0.92 eV, against a bar of 0.35 and 1.76 for predicting no change", "least_change_taken_as_resolved": "0.95 eV"}, "conduction offset": {"bar": "missed, with a mean error in a change of 0.70 eV, against a bar of 0.35 and 1.42 for predicting no change", "least_change_taken_as_resolved": "0.95 eV"}}}, "known_limit": "Our DFT code often warns that a k-mesh, which is shifted off Γ, lacks the crystal's symmetry. For 107 bulk crystals with that warning, the HSE06 gaps were within 0.1 eV of VASP's. Its effect on the slabs is untested.", "warnings": ["Nothing tests how far the two crystals would react in time, or whether this interface could be grown. Other faces, endings or oxygen contents can give very different values."], "substrate": {"formula": "ScPtSb", "space_group": "F-43m", "lattice_lengths_A": [6.338, 6.338, 6.338], "face": "(110)", "cells_in_the_ending": 1, "outer_planes_before_relaxing": "ScPtSb, ScPtSb at 2.2 Å", "on_the_relaxed_bare_face": "each element's outermost atom lies at a depth of 0.0 Å for Sb, 0.3 Å for Sc and 0.4 Å for Pt", "hse06_gap_eV": 0.78, "r2scan_rvv10_gap_without_spin_orbit_coupling_eV": 0.75, "spin_orbit_coupling_included": true, "bare_ionisation_energy_eV": 4.02, "bare_electron_affinity_eV": 3.24}, "film": {"formula": "ScPdSb", "space_group": "F-43m", "lattice_lengths_A": [6.328, 6.328, 6.328], "face": "(110)", "cells_in_the_ending": 1, "outer_planes_before_relaxing": "ScPdSb, ScPdSb at 2.2 Å", "on_the_relaxed_bare_face": "each element's outermost atom lies at a depth of 0.0 Å for Sb, 0.3 Å for Sc and 0.3 Å for Pd", "note": "The lattice lengths are the unstrained crystal's, and the bare levels the strained film's.", "hse06_gap_eV": 0.4, "r2scan_rvv10_gap_without_spin_orbit_coupling_eV": 0.33, "spin_orbit_coupling_included": true, "bare_ionisation_energy_eV": 4.0, "bare_electron_affinity_eV": 3.6}, "fit": "1 cell of ScPdSb(110) on 1 of ScPtSb(110), with [1-10] along [1-10], in 28.4 Å² and 60 atoms; the film is strained by +0.2% and +0.2% in the plane and −0.1% along its normal", "values": {"valence_offset_eV": -0.05, "conduction_offset_eV": -0.43, "work_of_separation_J_per_m2": 3.08, "shortest_distance_across_A": 2.72, "interface_dipole_eV": -0.07, "alignment": "between types I and II, as the two valence edges are nearly level"}, "standard_errors": {}, "definitions": {"valence_offset_eV": "The film's valence edge less the substrate's.", "conduction_offset_eV": "The film's conduction edge less the substrate's.", "work_of_separation_J_per_m2": "The energy to part the interface into two relaxed slabs, with the film still strained.", "shortest_distance_across_A": "The shortest distance between an atom of the substrate and one of the film.", "interface_dipole_eV": "How far joining raises the film's levels against the substrate's, from where a common vacuum level puts them."}, "search": ["the learned potential PET-MAD, with D3's dispersion, relaxed 32 placings, and has a work of separation of 3.18 J/m² for this one", "ScPtSb ends, before relaxing and in one cell of its face, in ScPtSb, ScPtSb at 2.2 Å", "ScPdSb ends, before relaxing and in one cell of its face, in ScPdSb, ScPdSb at 2.2 Å"], "other_endings": [], "bonding": "shortest distance across 2.72 Å (Pd–Sc, the film's atom first); contacts within 1.17 times their covalent radii and 0.7 Å of both atoms' shortest: Pd–Sc 3.5 per nm² at 2.72 Å, Pd–Sb 3.5 per nm² at 2.73 Å, Sc–Pt 3.5 per nm² at 2.74 Å, Sb–Pt 3.5 per nm² at 2.75 Å, Sc–Sb 7.0 per nm² at 3.16 Å, Sb–Sc 7.0 per nm² at 3.16 Å", "structure": {"cell_A": [[4.482, 0.0, 0.0], [0.0, 6.338, 0.0], [0.0, 0.0, 56.0]], "symbols": "Sc Pt Sb Sc Pt Sb Sc Pt Sb Sc Pt Sb Sc Pt Sb Sc Pt Sb Sc Pt Sb Sc Pt Sb Sc Pt Sb Sc Pt Sb Sc Pd Sb Sc Pd Sb Sc Pd Sb Sc Pd Sb Sc Pd Sb Sc Pd Sb Sc Pd Sb Sc Pd Sb Sc Pd Sb Sc Pd Sb", "substrate_atoms": 30, "positions_from_the_learned_potential_A": [[2.24, 3.08, 6.89], [0.0, 1.5, 6.98], [2.24, 6.24, 6.61], [0.0, 6.32, 9.03], [2.24, 4.74, 9.04], [0.0, 3.18, 9.05], [2.24, 3.17, 11.28], [0.0, 1.58, 11.28], [2.24, 0.0, 11.28], [0.0, 0.0, 13.52], [2.24, 4.75, 13.52], [0.0, 3.17, 13.52], [2.24, 3.17, 15.76], [0.0, 1.58, 15.76], [2.24, 0.0, 15.76], [0.0, 0.0, 18.0], [2.24, 4.75, 18.0], [0.0, 3.17, 18.0], [2.24, 3.17, 20.24], [0.0, 1.58, 20.24], [2.24, 0.0, 20.24], [0.0, 6.34, 22.48], [2.24, 4.75, 22.47], [4.48, 3.17, 22.47], [2.24, 3.17, 24.71], [4.48, 1.58, 24.7], [2.24, 0.0, 24.7], [0.0, 6.33, 26.94], [2.24, 4.75, 26.93], [0.0, 3.17, 26.94], [0.01, 6.26, 49.1], [2.25, 4.66, 49.12], [0.01, 3.05, 49.39], [2.25, 3.14, 47.03], [0.01, 1.56, 46.97], [2.25, 6.33, 47.0], [0.0, 6.32, 44.77], [2.25, 4.73, 44.77], [0.0, 3.15, 44.77], [2.24, 3.15, 42.53], [0.0, 1.57, 42.53], [2.24, 6.32, 42.53], [0.0, 6.32, 40.29], [2.25, 4.73, 40.29], [0.0, 3.15, 40.3], [2.24, 3.15, 38.06], [0.0, 1.57, 38.06], [2.24, 6.32, 38.06], [0.0, 6.32, 35.82], [2.25, 4.73, 35.82], [0.0, 3.15, 35.82], [2.24, 3.15, 33.6], [0.0, 1.57, 33.6], [2.24, 6.33, 33.6], [0.01, 6.32, 31.38], [2.24, 4.74, 31.38], [0.0, 3.16, 31.38], [2.25, 3.16, 29.16], [0.0, 1.58, 29.15], [2.24, 6.34, 29.17]], "relaxed_positions_A": [[2.24, 3.08, 6.89], [0.0, 1.5, 6.98], [2.24, 6.24, 6.61], [0.0, 6.32, 9.03], [2.24, 4.74, 9.04], [0.0, 3.18, 9.05], [2.24, 3.17, 11.28], [0.0, 1.58, 11.28], [2.24, 0.0, 11.28], [0.0, 0.0, 13.52], [2.24, 4.75, 13.52], [0.0, 3.17, 13.52], [2.24, 3.17, 15.76], [0.0, 1.58, 15.76], [2.24, 0.0, 15.76], [0.0, 0.0, 18.0], [2.24, 4.75, 18.0], [0.0, 3.17, 18.0], [2.24, 3.17, 20.24], [0.0, 1.58, 20.24], [2.24, 0.0, 20.24], [0.0, 6.34, 22.48], [2.24, 4.75, 22.47], [4.48, 3.17, 22.47], [2.24, 3.17, 24.71], [4.48, 1.58, 24.7], [2.24, 0.0, 24.7], [0.0, 6.33, 26.94], [2.24, 4.75, 26.93], [0.0, 3.17, 26.94], [0.01, 6.26, 49.1], [2.25, 4.66, 49.12], [0.01, 3.05, 49.39], [2.25, 3.14, 47.03], [0.01, 1.56, 46.97], [2.25, 6.33, 47.0], [0.0, 6.32, 44.77], [2.25, 4.73, 44.77], [0.0, 3.15, 44.77], [2.24, 3.15, 42.53], [0.0, 1.57, 42.53], [2.24, 6.32, 42.53], [0.0, 6.32, 40.29], [2.25, 4.73, 40.29], [0.0, 3.15, 40.3], [2.24, 3.15, 38.06], [0.0, 1.57, 38.06], [2.24, 6.32, 38.06], [0.0, 6.32, 35.82], [2.25, 4.73, 35.82], [0.0, 3.15, 35.82], [2.24, 3.15, 33.6], [0.0, 1.57, 33.6], [2.24, 6.33, 33.6], [0.01, 6.32, 31.38], [2.24, 4.74, 31.38], [0.0, 3.16, 31.38], [2.25, 3.16, 29.16], [0.0, 1.58, 29.15], [2.24, 6.34, 29.17]], "largest_force_eV_per_A": 0.056}, "run_times": ["structure search with the learned potential PET-MAD and D3 (60 atoms): 161 s on 16 vCPUs (AMD EPYC).", "r²SCAN+rVV10 potentials and edges of a bulk crystal in our DFT code, 2 runs (3 atoms): 5 to 10 s each on 16 vCPUs (AMD EPYC, Intel Xeon).", "HSE06 band edges of a bulk crystal in our DFT code, 2 runs (3 atoms): 9 to 10 s each on 16 vCPUs (AMD EPYC).", "r²SCAN+rVV10 relaxation of a slab in our DFT code, 3 runs (30 to 60 atoms): 96 to 145 s each on 16 vCPUs (Intel Xeon).", "r²SCAN+rVV10 single point of a slab in our DFT code, 3 runs (30 to 60 atoms): 20 to 111 s each on 16 vCPUs (AMD EPYC, Intel Xeon)."]}